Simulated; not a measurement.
{"step": "CCCCC* → CCCC* + C*", "face": "Ir(211)", "method": "r²SCAN+rVV10 single points in two plane-wave PAW programs, our DFT code and VASP 6.6.1 (at 600 eV, mostly on its GW or hard potentials, with real-space projectors and from a rough start in RPBE), on a saddle and the minima on its two sides, as rev-vdW-DF2 made them from a learned potential's path. They share the slab of 72 atoms, the k-mesh and the smearing. Both values are without spin, so that they can be compared. rev-vdW-DF2 found no moment at the saddle, though r²SCAN may have a lower, magnetic state. The minima needn't be the lowest states of the reactants and products, and a star marks what is adsorbed. This tests the programs, and says nothing of the functional's own error.", "bonded": {"before": "C to 3 Ir; C to 2 Ir (×2)", "top": "C to 3 Ir; C to 2 Ir (×2)", "after": "C to 3 Ir (×2); C to 1 Ir; C to 2 Ir"}, "top_above_the_minimum_before_it_eV": {"our DFT code": 0.738, "VASP": 0.741, "difference": "0.003 eV, 0.4% of their mean size"}, "top_above_the_minimum_after_it_eV": {"our DFT code": 1.087, "VASP": 1.081, "difference": "0.006 eV, 0.6% of their mean size"}, "run_times": ["r²SCAN+rVV10 single point on a slab in our DFT code, with a search for lower electronic states, 3 runs (77 atoms): 223 to 292 s each on 16 vCPUs (AMD EPYC, Intel Xeon)."]}